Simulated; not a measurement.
{"material": "I4₁md NbAs(001) on Pm-3m UO₃(110)", "family": "metals on semiconductors and insulators", "design": {"substrate": "UO3", "film": "NbAs", "fit": 1}, "method": "One abrupt interface between two stoichiometric slabs in vacuum, at 0 K, with the film strained to the substrate. The bulk runs that line the slabs up are on that build too, but HSE06's edges are from an earlier one, and keep the places that they have there against the middle of r²SCAN+rVV10's gap. Indices are on the axes of each space group's standard setting. Each crystal was relaxed beforehand in r²SCAN+rVV10 in VASP. The learned potential PET-MAD ranked its faces and endings, and with D3 chose the arrangement, and but for magnetic metals and some other magnets set the film's thinning and inner displacements and each slab's far face, which DFT holds as they are. On earlier builds of our DFT code (PAW, 480 eV, dipole correction), r²SCAN+rVV10 first relaxed up to 6 Å on each side of the interface, and the same atoms of each slab alone, for up to three pairs of endings. The reported pair is the one that then had the highest work of separation less the cost of its two cuts, which is the potential's less what the bare slabs gain in DFT. The (001) of NbAs is cut with its metal outermost. Wherever its bare slab's outer plane isn't yet wholly of As, the method starts that slab again with its outer bilayer slid and turned over, so that each Nb lies over an atom of As in the next bilayer, and each As over one of Nb. The film is then joined to the substrate again. PET-MAD, with D3, tries 48 placings of the two relaxed slabs as rigid bodies, and r²SCAN+rVV10 relaxes the best. That cell ends 0.18 J/m² above the first, so the first is reported. In the reported joined cell, NbAs's outer plane is still wholly of Nb. The other bare slab is the search's own, and may not be its lowest. Band edges are those of the unstrained bulk crystals in HSE06, plus any spin–orbit shift, lined up by the atoms' potentials in each slab's middle, and followed to the interface along any field there. The spin–orbit shifts of UO₃ are from r²SCAN in VASP.", "check_against_measurements": {"summary": "The barriers were compared with published measurements on 249 pairs, whatever face was measured and with a pair's two barriers related by its measured gap, and were 0.45 eV off for electrons and 0.53 for holes (root mean square), with the largest misses on wide gaps. Their differences between two substrates under one metal beat predicting none, though for electrons only narrowly without the gaps of over 5 eV, but those between two metals on one substrate didn't: they were 0.44 eV off against 0.38, though 70% of those measured at 0.2 eV or more had the right sign. The works were compared with those of 62 pairs, mostly from liquid drops on ceramics or glass and then raised by 28% (the median by which the solid metals' calculated surface energies exceed their liquids' measured surface tensions), and were 0.76 J/m² too high on average, most of all on nitrides, SiC and diamond, and their differences were worse than predicting none (1.04 against 0.54 J/m²). The dipole is unchecked. Where two metals' barriers were calculated to differ by 0.65 eV or more, the measured difference was typically a third of that, so a ranking of metals is the calculation's, and may not hold in real contacts. The 25 electron barriers that were calculated at 0.6 eV or less, with 1.5 eV or more for holes, were 0.5 eV too low on average. About a fifth of the library was added after this comparison: most of its magnets, ordered alloys and semimetals, every crystal of over 24 atoms, and those with Pr, Nd or a noble gas. Eleven electron barriers with those metals, seven of them Cr's, were then 0.77 eV off, or 0.43 without Cr on BN, which was 2.2 eV too low. Three more were stopped unfinished.", "properties": {"electron barrier": {"bar": "missed, with an error in a change of substrate of 0.63 eV, against a bar of 0.40 and 1.31 for predicting no change", "least_change_taken_as_resolved": "0.65 eV"}, "hole barrier": {"bar": "missed, with an error in a change of substrate of 0.80 eV, against a bar of 0.40 and 1.71 for predicting no change", "least_change_taken_as_resolved": "0.8 eV"}}, "failed": {"a barrier's change between two metals on one substrate": "an error of 0.44 eV, against a bar of 0.40 and 0.38 for predicting no change", "work of separation": "an error in a change of 1.04 J/m², against a bar of 0.45 and 0.54 for predicting no change"}}, "known_limit": "Against measurements of liquid metals on crystals with a gap, this method's works of separation did worse than predicting no change. They are those of ideal, clean faces, and can be many times the measured ones, above all on diamond, SiC and nitrides.", "warnings": ["Nothing tests how far the two crystals would react in time, or whether this interface could be grown. Other faces, endings or oxygen contents can give very different values."], "caution": "Some of these results are doubtful; see the notes after them.", "substrate": {"formula": "UO3", "space_group": "Pm-3m", "lattice_lengths_A": [4.131, 4.131, 4.131], "face": "(110)", "cells_in_the_ending": 1, "outer_planes_before_relaxing": "O, UO at 1.5 Å, O₂ at 2.9 Å (the cut goes through a plane of O₂, and leaves it partly filled, with O)", "on_the_relaxed_bare_face": "each element's outermost atom lies at a depth of 0.0 Å for O and 1.3 Å for U", "hse06_gap_eV": 2.34, "r2scan_rvv10_gap_without_spin_orbit_coupling_eV": 1.85, "spin_orbit_coupling_included": true, "bare_ionisation_energy_eV": 7.37, "bare_electron_affinity_eV": 5.03}, "film": {"formula": "NbAs", "space_group": "I4_1md", "lattice_lengths_A": [3.454, 3.454, 11.718], "face": "(001)", "cells_in_the_ending": 1, "outer_planes_before_relaxing": "Nb, As at 1.0 Å, Nb at 2.9 Å", "on_the_relaxed_bare_face": "each element's outermost atom lies at a depth of 0.0 Å for As and 1.0 Å for Nb", "note": "The lattice lengths are the unstrained crystal's, and the bare levels the strained film's.", "bare_work_function_eV": 4.49}, "fit": "6 cells of NbAs(001) on 3 of UO₃(110), with [010] along [1-11], in 72.4 Å² and 132 atoms; the film is strained by +3.6% and −2.3% in the plane and −0.3% along its normal", "values": {"electron_barrier_eV": 0.37, "hole_barrier_eV": 1.97, "work_of_separation_J_per_m2": 0.75, "shortest_distance_across_A": 1.87, "interface_dipole_eV": -0.91}, "standard_errors": {"electron_barrier_eV": 0.2, "hole_barrier_eV": 0.2, "interface_dipole_eV": 0.2}, "definitions": {"electron_barrier_eV": "The substrate's conduction edge less the Fermi level.", "hole_barrier_eV": "The Fermi level less the substrate's valence edge.", "work_of_separation_J_per_m2": "The energy to part the interface into two relaxed slabs, with the film still strained.", "shortest_distance_across_A": "The shortest distance between an atom of the substrate and one of the film.", "interface_dipole_eV": "How far joining raises the film's levels against the substrate's, from where a common vacuum level puts them.", "standard_errors": "Rough allowances for tied endings, a field in a slab, charge in r²SCAN's bands or a semimetal's gap on the k-mesh. They aren't statistical, and leave out the method's own error."}, "search": ["the learned potential PET-MAD, with D3's dispersion, relaxed 32 placings, and has a work of separation of 3.30 J/m² for this one, against its own bare slabs", "UO₃ ends, before relaxing and in one cell of its face, in O, UO at 1.5 Å, O₂ at 2.9 Å (the cut goes through a plane of O₂, and leaves it partly filled, with O)", "NbAs ends, before relaxing and in one cell of its face, in Nb, As at 1.0 Å, Nb at 2.9 Å"], "other_endings": [], "bonding": "shortest distance across 1.87 Å (Nb–O, the film's atom first); contacts within 1.17 times their covalent radii and 0.7 Å of both atoms' shortest: Nb–O 9.7 per nm² at 1.87–2.18 Å, As–U 1.4 per nm² at 3.43 Å", "structure": {"cell_A": [[4.131, 5.841, 0.0], [-8.261, 5.841, 0.0], [0.0, 0.0, 44.8]], "symbols": "O U O O O U O O O U O O O U O O O U O O O U O O O U O O O U O O O U O O O U O O O U O O O U O O O U O O O U O O O U O O O U O O O U O O O U O O O U O O O U O O O U O O As Nb As Nb As Nb As Nb As Nb As Nb As Nb As Nb As Nb As Nb As Nb As Nb As Nb As Nb As Nb As Nb As Nb As Nb As Nb As Nb As Nb As Nb As Nb As Nb", "substrate_atoms": 84, "positions_from_the_learned_potential_A": [[-4.12, 6.97, 6.88], [-0.0, 0.08, 8.34], [-6.2, 5.7, 8.26], [-4.13, 10.6, 9.83], [-4.12, 7.66, 9.76], [-4.12, 8.83, 11.3], [-2.06, 8.92, 11.29], [-4.13, 7.3, 12.74], [-4.13, 10.22, 12.74], [-4.13, 5.84, 14.2], [-2.07, 5.84, 14.2], [-4.13, 10.22, 15.66], [-4.13, 7.3, 15.66], [-4.13, 8.76, 17.12], [-2.07, 8.76, 17.12], [-4.13, 7.3, 18.58], [-4.13, 10.22, 18.58], [-4.13, 5.84, 20.04], [-2.07, 5.84, 20.04], [-4.13, 10.22, 21.5], [-4.13, 7.3, 21.5], [-4.15, 8.76, 22.85], [-1.89, 8.57, 23.16], [-4.22, 7.27, 24.24], [-4.79, 10.35, 24.39], [-4.96, 5.99, 25.73], [-2.73, 6.02, 26.34], [-5.55, 7.76, 26.5], [0.01, 1.13, 6.88], [-0.0, 5.92, 8.34], [2.06, 5.7, 8.26], [0.0, 4.76, 9.83], [0.01, 1.82, 9.76], [0.01, 2.99, 11.3], [2.08, 3.08, 11.29], [0.0, 1.46, 12.74], [0.0, 4.38, 12.74], [0.0, 0.0, 14.2], [-6.2, 5.84, 14.2], [0.0, 4.38, 15.66], [0.0, 1.46, 15.66], [0.0, 2.92, 17.12], [-6.2, 8.76, 17.12], [0.0, 1.46, 18.58], [0.0, 4.38, 18.58], [0.0, 0.0, 20.04], [-6.2, 5.84, 20.04], [0.0, 4.38, 21.5], [0.0, 1.46, 21.5], [0.03, 2.95, 22.86], [2.05, 2.94, 22.8], [0.17, 1.47, 24.27], [-0.49, 4.43, 24.68], [3.08, 6.07, 25.41], [-7.16, 5.35, 26.35], [-1.28, 1.82, 26.56], [0.01, 6.97, 6.88], [-4.13, 5.92, 8.34], [-2.07, 5.7, 8.26], [-4.13, 4.76, 9.83], [0.01, 7.66, 9.76], [-4.12, 2.99, 11.3], [-2.06, 3.08, 11.29], [-0.0, 7.3, 12.74], [-4.13, 4.38, 12.74], [0.0, 5.84, 14.2], [2.07, 5.84, 14.2], [-4.13, 4.38, 15.66], [-0.0, 7.3, 15.66], [0.0, 8.76, 17.12], [-2.07, 2.92, 17.12], [-0.0, 7.3, 18.58], [-4.13, 4.38, 18.58], [0.0, 5.84, 20.04], [2.07, 5.84, 20.04], [-4.13, 4.38, 21.5], [-0.0, 7.3, 21.5], [-4.08, 2.91, 22.92], [-2.13, 3.06, 22.91], [0.87, 6.85, 24.44], [-4.49, 4.46, 24.7], [-0.59, 6.11, 25.6], [1.27, 5.31, 26.79], [-0.61, 8.09, 26.42], [-3.62, 4.37, 37.92], [-1.89, 9.73, 37.02], [-0.52, 8.76, 35.0], [-4.99, 5.35, 34.01], [-1.88, 9.75, 32.09], [-3.6, 4.36, 31.13], [-2.2, 3.38, 29.09], [-2.57, 5.82, 28.29], [-0.86, 2.43, 37.92], [0.86, 7.78, 37.02], [2.24, 6.81, 35.0], [-2.24, 3.4, 34.01], [0.86, 7.78, 32.09], [-0.87, 2.43, 31.15], [0.48, 1.54, 29.13], [0.27, 4.09, 28.24], [-6.37, 6.32, 37.92], [3.61, 5.83, 37.02], [-3.27, 10.7, 35.0], [0.51, 1.46, 34.01], [3.62, 5.84, 32.09], [-6.37, 6.33, 31.11], [-4.98, 5.31, 29.15], [-5.33, 7.75, 28.42], [-1.55, 7.29, 37.92], [-3.96, 6.81, 37.02], [-2.58, 5.84, 35.0], [-2.93, 8.27, 34.01], [-3.96, 6.79, 32.08], [-1.56, 7.32, 31.17], [-0.21, 6.37, 29.26], [-0.53, 8.72, 28.19], [1.2, 5.35, 37.92], [-1.2, 4.86, 37.02], [0.17, 3.89, 35.0], [-0.17, 6.32, 34.01], [-1.21, 4.86, 32.09], [1.21, 5.34, 31.17], [2.66, 4.37, 29.22], [2.18, 6.7, 28.25], [-4.3, 9.24, 37.92], [1.55, 2.91, 37.02], [-5.34, 7.78, 35.0], [2.58, 4.38, 34.01], [1.54, 2.91, 32.09], [-4.28, 9.23, 31.19], [-2.9, 8.31, 29.13], [-3.23, 10.81, 28.21]], "relaxed_positions_A": [[-4.12, 6.97, 6.88], [-0.0, 0.08, 8.34], [-6.2, 5.7, 8.26], [-4.13, 10.6, 9.83], [-4.12, 7.66, 9.76], [-4.12, 8.83, 11.3], [-2.06, 8.92, 11.29], [-4.13, 7.3, 12.74], [-4.13, 10.22, 12.74], [-4.13, 5.84, 14.2], [-2.07, 5.84, 14.2], [-4.13, 10.22, 15.66], [-4.13, 7.3, 15.66], [-4.13, 8.76, 17.12], [-2.07, 8.76, 17.12], [-4.13, 7.3, 18.58], [-4.13, 10.22, 18.58], [-4.13, 5.84, 20.04], [-2.07, 5.84, 20.04], [-4.13, 10.22, 21.5], [-4.13, 7.3, 21.5], [-4.16, 8.73, 22.93], [-1.98, 8.53, 23.22], [-4.43, 7.12, 24.22], [-4.68, 10.25, 24.48], [-4.87, 5.87, 25.78], [-2.72, 6.01, 26.43], [-5.22, 7.73, 26.63], [0.01, 1.13, 6.88], [-0.0, 5.92, 8.34], [2.06, 5.7, 8.26], [0.0, 4.76, 9.83], [0.01, 1.82, 9.76], [0.01, 2.99, 11.3], [2.08, 3.08, 11.29], [0.0, 1.46, 12.74], [0.0, 4.38, 12.74], [0.0, 0.0, 14.2], [-6.2, 5.84, 14.2], [0.0, 4.38, 15.66], [0.0, 1.46, 15.66], [0.0, 2.92, 17.12], [-6.2, 8.76, 17.12], [0.0, 1.46, 18.58], [0.0, 4.38, 18.58], [0.0, 0.0, 20.04], [-6.2, 5.84, 20.04], [0.0, 4.38, 21.5], [0.0, 1.46, 21.5], [0.0, 2.96, 22.93], [2.04, 2.96, 22.83], [0.17, 1.38, 24.25], [-0.37, 4.41, 24.67], [3.21, 6.01, 25.5], [-7.15, 5.44, 26.42], [-1.19, 1.77, 26.59], [0.01, 6.97, 6.88], [-4.13, 5.92, 8.34], [-2.07, 5.7, 8.26], [-4.13, 4.76, 9.83], [0.01, 7.66, 9.76], [-4.12, 2.99, 11.3], [-2.06, 3.08, 11.29], [0.0, 7.3, 12.74], [-4.13, 4.38, 12.74], [0.0, 5.84, 14.2], [2.07, 5.84, 14.2], [-4.13, 4.38, 15.66], [0.0, 7.3, 15.66], [0.0, 8.76, 17.12], [-2.07, 2.92, 17.12], [0.0, 7.3, 18.58], [-4.13, 4.38, 18.58], [0.0, 5.84, 20.04], [2.07, 5.84, 20.04], [-4.13, 4.38, 21.5], [0.0, 7.3, 21.5], [-4.1, 2.89, 22.97], [-2.09, 3.01, 22.89], [0.71, 6.96, 24.4], [-4.34, 4.38, 24.62], [-0.56, 6.1, 25.7], [1.24, 5.42, 26.86], [-0.61, 8.11, 26.51], [-3.6, 4.46, 38.08], [-1.87, 9.82, 37.18], [-0.5, 8.84, 35.16], [-4.97, 5.44, 34.17], [-1.86, 9.84, 32.22], [-3.59, 4.46, 31.24], [-2.22, 3.38, 29.2], [-2.44, 5.79, 28.38], [-0.84, 2.51, 38.08], [0.88, 7.87, 37.18], [2.26, 6.9, 35.16], [-2.22, 3.49, 34.17], [0.87, 7.88, 32.25], [-0.86, 2.51, 31.28], [0.47, 1.56, 29.25], [0.27, 4.19, 28.36], [-6.35, 6.41, 38.08], [3.63, 5.92, 37.18], [-3.25, 10.79, 35.16], [0.53, 1.54, 34.17], [3.65, 5.92, 32.25], [-6.35, 6.41, 31.24], [-4.94, 5.48, 29.19], [-5.39, 7.96, 28.49], [-1.53, 7.38, 38.08], [-3.94, 6.89, 37.18], [-2.56, 5.92, 35.16], [-2.91, 8.36, 34.17], [-3.95, 6.88, 32.23], [-1.55, 7.4, 31.31], [-0.17, 6.5, 29.38], [-0.54, 8.84, 28.23], [1.22, 5.43, 38.08], [-1.18, 4.95, 37.18], [0.19, 3.97, 35.16], [-0.15, 6.41, 34.17], [-1.2, 4.95, 32.24], [1.22, 5.44, 31.33], [2.69, 4.49, 29.39], [2.18, 6.73, 28.31], [-4.28, 9.33, 38.08], [1.57, 3.0, 37.18], [-5.32, 7.87, 35.16], [2.6, 4.46, 34.17], [1.57, 2.99, 32.24], [-4.26, 9.31, 31.32], [-2.91, 8.34, 29.23], [-3.21, 10.83, 28.31]], "largest_force_eV_per_A": 0.254}, "notes_on_the_results": {"warnings": ["UO₃'s bare levels, and so the dipole, are those of its partly filled plane, and may be far from a real surface's. So may the line-up, where the crystals hardly bond.", "The Fermi level has reached r²SCAN's own conduction band, whose carriers hold it back, so the barriers are less sure. The edges are read just behind the relaxed atoms.", "The joined cell has rearranged, moving an atom of O in UO₃ by 1.4 Å, and another search could end elsewhere.", "Alone, the slab of NbAs has rearranged, moving an atom of Nb by 2.1 Å. Its bare levels are that slab's, and the work is measured against it.", "Relaxation hadn't settled in the joined cell (0.25 eV/Å).", "The new slab is one more start, and not a search of the face's reconstructions, and the second joined cell is one more placing. A lower joined cell would have a higher work, and could have another line-up and dipole. The comparison with measurements had each search's own bare slabs and joined cell, so it doesn't test a work that is found this way."]}, "run_times": ["structure search with the learned potential PET-MAD and D3 (132 atoms): 335 s on 16 vCPUs (AMD EPYC).", "r²SCAN+rVV10 potentials and edges of a bulk crystal in our DFT code (4 atoms): 8 s on 16 vCPUs (AMD EPYC).", "HSE06 band edges of a bulk crystal in our DFT code (4 atoms): 14 s on 16 vCPUs (AMD EPYC).", "r²SCAN+rVV10 relaxation of a slab in our DFT code, 4 runs (84 to 132 atoms): 860 to 4,235 s each on 16 vCPUs (AMD EPYC, Intel Xeon).", "r²SCAN+rVV10 single point of a slab in our DFT code, 2 runs (84 to 132 atoms): 883 to 13,658 s each on 16 vCPUs (AMD EPYC, Intel Xeon).", "r²SCAN+rVV10 relaxation of a slab in our DFT code (48 atoms): 51 s on 16 vCPUs (AMD EPYC).", "r²SCAN+rVV10 single point of a slab in our DFT code (48 atoms): 99 s on 16 vCPUs (Intel Xeon).", "r²SCAN+rVV10 single point of a slab in our DFT code, 2 runs (132 atoms): 238 to 268 s each on 32 vCPUs (AMD EPYC).", "r²SCAN+rVV10 single point of a slab in our DFT code (84 atoms): 154 s on 16 vCPUs (Intel Xeon).", "r²SCAN+rVV10 single point of a slab in our DFT code, 2 runs (48 atoms): 157 to 162 s each on 8 vCPUs (AMD EPYC).", "potentials and band edges of a bulk crystal in our DFT code, in r²SCAN+rVV10 (4 atoms): 5 s on 16 vCPUs (Intel Xeon).", "r²SCAN+rVV10 relaxation of a slab in our DFT code (48 atoms): 67 s on 8 vCPUs (AMD EPYC).", "search of a film's placings with the learned potential PET-MAD and D3 (132 atoms): 65 s on 16 vCPUs (Intel Xeon).", "r²SCAN+rVV10 relaxation of a slab in our DFT code (132 atoms): 816 s on 16 vCPUs (AMD EPYC).", "HSE06 band edges of UO₃, at listed points and over the zone, in our DFT code (4 atoms): 9 s on 16 vCPUs (AMD EPYC)."]}